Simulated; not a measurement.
{"material": "Fm-3m SrCl₂(110) on P6₃/mmc InSe(0001)", "family": "junctions of semiconductors and insulators", "design": {"substrate": "InSe", "film": "SrCl2", "fit": 1}, "method": "One abrupt interface between two stoichiometric slabs in vacuum, at 0 K, with the film strained to the substrate. Indices are on the axes of each space group's standard setting. Each crystal was relaxed beforehand in r²SCAN+rVV10 in VASP. The learned potential PET-MAD ranked its faces and endings, and with D3 chose the arrangement, and but for magnetic metals and some other magnets set the film's thinning and inner displacements and each slab's far face, which DFT holds as they are. r²SCAN+rVV10 in our DFT code (PAW, 480 eV, dipole correction) relaxed up to 6 Å on each side of the interface, and the same atoms of each slab alone, for up to three pairs of endings. The values are those of the pair with the highest work of separation less the cost of its two cuts, which is the potential's less what the bare slabs gain in DFT. Band edges are those of the unstrained bulk crystals in HSE06, plus any spin–orbit shift from r²SCAN in VASP, lined up by the atoms' potentials in each slab's middle, and followed to the interface along any field there.", "check_against_measurements": {"summary": "The valence offsets were compared with published measurements on 103 pairs, whatever face was measured, and the conduction offsets on 40, many of them derived from measured gaps. They were 0.91 and 0.93 eV off (root mean square). Half of the valence offsets were within 0.38 eV, but 19 missed by over 1 eV, and the worst by 3.9 eV. Sorted afterwards, those with a face that is said to be made neutral by a partly filled plane, or with a warning of a field, did no better than predicting no change, and those with a gap of over 6 eV were about 1.2 eV off. The work and the dipole are unchecked. About a fifth of the library was added after this comparison: most of its magnets, ordered alloys and semimetals, every crystal of over 24 atoms, and those with Pr, Nd or a noble gas.", "properties": {"valence offset": {"bar": "missed, with a mean error in a change of 0.92 eV, against a bar of 0.35 and 1.76 for predicting no change", "least_change_taken_as_resolved": "0.95 eV"}, "conduction offset": {"bar": "missed, with a mean error in a change of 0.70 eV, against a bar of 0.35 and 1.42 for predicting no change", "least_change_taken_as_resolved": "0.95 eV"}}}, "known_limit": "Our DFT code often warns that a k-mesh, which is shifted off Γ, lacks the crystal's symmetry. For 107 bulk crystals with that warning, the HSE06 gaps were within 0.1 eV of VASP's. Its effect on the slabs is untested.", "warnings": ["Nothing tests how far the two crystals would react in time, or whether this interface could be grown. Other faces, endings or oxygen contents can give very different values."], "substrate": {"formula": "InSe", "space_group": "P6_3/mmc", "lattice_lengths_A": [4.026, 4.026, 16.911], "face": "(0001)", "cells_in_the_ending": 1, "outer_planes_before_relaxing": "Se, In at 1.3 Å", "on_the_relaxed_bare_face": "each element's outermost atom lies at a depth of 0.0 Å for Se and 1.3 Å for In", "hse06_gap_eV": 1.12, "r2scan_rvv10_gap_without_spin_orbit_coupling_eV": 0.81, "spin_orbit_coupling_included": true, "bare_ionisation_energy_eV": 5.69, "bare_electron_affinity_eV": 4.57}, "film": {"formula": "SrCl2", "space_group": "Fm-3m", "lattice_lengths_A": [6.962, 6.962, 6.962], "face": "(110)", "cells_in_the_ending": 1, "outer_planes_before_relaxing": "SrCl₂, SrCl₂ at 2.5 Å", "on_the_relaxed_bare_face": "each element's outermost atom lies at a depth of 0.0 Å for Cl and 0.3 Å for Sr", "note": "The lattice lengths are the unstrained crystal's, and the bare levels the strained film's.", "hse06_gap_eV": 6.65, "r2scan_rvv10_gap_without_spin_orbit_coupling_eV": 5.85, "spin_orbit_coupling_included": true, "bare_ionisation_energy_eV": 7.25, "bare_electron_affinity_eV": 0.6}, "fit": "4 cells of SrCl₂(110) on 10 of InSe(0001), with [001] along [1-100], in 140.3 Å² and 216 atoms; the film is strained by +2.2% and +0.1% in the plane and −1.4% along its normal", "values": {"valence_offset_eV": -1.63, "conduction_offset_eV": 3.89, "work_of_separation_J_per_m2": 0.25, "shortest_distance_across_A": 3.33, "interface_dipole_eV": -0.08, "alignment": "straddling (type I), with the lower conduction edge in InSe and the higher valence edge in InSe"}, "standard_errors": {}, "definitions": {"valence_offset_eV": "The film's valence edge less the substrate's.", "conduction_offset_eV": "The film's conduction edge less the substrate's.", "work_of_separation_J_per_m2": "The energy to part the interface into two relaxed slabs, with the film still strained.", "shortest_distance_across_A": "The shortest distance between an atom of the substrate and one of the film.", "interface_dipole_eV": "How far joining raises the film's levels against the substrate's, from where a common vacuum level puts them."}, "search": ["the learned potential PET-MAD, with D3's dispersion, relaxed 32 placings, and has a work of separation of 0.29 J/m² for this one", "InSe ends, before relaxing and in one cell of its face, in Se, In at 1.3 Å", "SrCl₂ ends, before relaxing and in one cell of its face, in SrCl₂, SrCl₂ at 2.5 Å"], "other_endings": [], "bonding": "shortest distance across 3.33 Å (Sr–Se, the film's atom first); contacts within 1.17 times their covalent radii and 0.7 Å of both atoms' shortest: Sr–Se 2.1 per nm² at 3.33–3.43 Å", "structure": {"cell_A": [[0.0, 6.973, 0.0], [-20.128, 0.0, 0.0], [0.0, 0.0, 56.0]], "symbols": "Se In In Se Se In In Se Se In In Se Se In In Se Se In In Se Se In In Se Se In In Se Se In In Se Se In In Se Se In In Se Se In In Se Se In In Se Se In In Se Se In In Se Se In In Se Se In In Se Se In In Se Se In In Se Se In In Se Se In In Se Se In In Se Se In In Se Se In In Se Se In In Se Se In In Se Se In In Se Se In In Se Se In In Se Se In In Se Se In In Se Sr Cl Cl Sr Cl Cl Sr Cl Cl Sr Cl Cl Sr Cl Cl Sr Cl Cl Sr Cl Cl Sr Cl Cl Sr Cl Cl Sr Cl Cl Sr Cl Cl Sr Cl Cl Sr Cl Cl Sr Cl Cl Sr Cl Cl Sr Cl Cl Sr Cl Cl Sr Cl Cl Sr Cl Cl Sr Cl Cl Sr Cl Cl Sr Cl Cl Sr Cl Cl Sr Cl Cl Sr Cl Cl Sr Cl Cl Sr Cl Cl Sr Cl Cl Sr Cl Cl Sr Cl Cl Sr Cl Cl Sr Cl Cl", "substrate_atoms": 120, "positions_from_the_learned_potential_A": [[-16.1, 2.33, 6.83], [-14.08, 1.17, 8.1], [-14.09, 1.16, 10.89], [-16.1, 2.32, 12.16], [-14.09, 1.16, 15.29], [-16.1, 2.32, 16.56], [-16.1, 2.32, 19.35], [-14.09, 1.16, 20.62], [-16.1, 2.32, 23.75], [-14.09, 1.16, 25.0], [-14.13, 1.1, 27.79], [-16.15, 2.31, 29.03], [-18.11, 5.82, 6.83], [-16.1, 4.66, 8.1], [-16.1, 4.65, 10.89], [-18.12, 5.81, 12.16], [-16.1, 4.65, 15.29], [-18.12, 5.81, 16.56], [-18.12, 5.81, 19.35], [-16.1, 4.65, 20.62], [-18.12, 5.81, 23.75], [-16.1, 4.66, 25.03], [-16.11, 4.66, 27.83], [-18.11, 5.81, 29.14], [-12.07, 2.33, 6.83], [-10.06, 1.17, 8.1], [-10.06, 1.16, 10.89], [-12.08, 2.32, 12.16], [-10.06, 1.16, 15.29], [-12.08, 2.32, 16.56], [-12.08, 2.32, 19.35], [-10.06, 1.16, 20.62], [-12.08, 2.32, 23.75], [-10.07, 1.17, 25.02], [-10.09, 1.11, 27.83], [-12.13, 2.31, 29.05], [-14.08, 5.82, 6.83], [-12.07, 4.66, 8.1], [-12.08, 4.65, 10.89], [-14.09, 5.81, 12.16], [-12.08, 4.65, 15.29], [-14.09, 5.81, 16.56], [-14.09, 5.81, 19.35], [-12.08, 4.65, 20.62], [-14.09, 5.81, 23.75], [-12.08, 4.65, 25.01], [-12.09, 4.67, 27.8], [-14.09, 5.8, 29.12], [-8.04, 2.33, 6.83], [-6.03, 1.17, 8.1], [-6.04, 1.16, 10.89], [-8.05, 2.32, 12.16], [-6.04, 1.16, 15.29], [-8.05, 2.32, 16.56], [-8.05, 2.32, 19.35], [-6.04, 1.16, 20.62], [-8.05, 2.32, 23.75], [-6.04, 1.17, 25.02], [-6.01, 1.11, 27.82], [-8.05, 2.32, 29.05], [-10.06, 5.82, 6.83], [-8.05, 4.66, 8.1], [-8.05, 4.65, 10.89], [-10.06, 5.81, 12.16], [-8.05, 4.65, 15.29], [-10.06, 5.81, 16.56], [-10.06, 5.81, 19.35], [-8.05, 4.65, 20.62], [-10.06, 5.81, 23.75], [-8.05, 4.65, 25.0], [-8.06, 4.67, 27.78], [-10.06, 5.78, 29.09], [-4.02, 2.33, 6.83], [-2.01, 1.17, 8.1], [-2.01, 1.16, 10.89], [-4.03, 2.32, 12.16], [-2.01, 1.16, 15.29], [-4.03, 2.32, 16.56], [-4.03, 2.32, 19.35], [-2.01, 1.16, 20.62], [-4.03, 2.32, 23.75], [-2.01, 1.16, 25.0], [-1.97, 1.1, 27.79], [-3.97, 2.31, 29.05], [-6.03, 5.82, 6.83], [-4.02, 4.66, 8.1], [-4.03, 4.65, 10.89], [-6.04, 5.81, 12.16], [-4.03, 4.65, 15.29], [-6.04, 5.81, 16.56], [-6.04, 5.81, 19.35], [-4.03, 4.65, 20.62], [-6.04, 5.81, 23.75], [-4.02, 4.65, 25.01], [-4.01, 4.66, 27.8], [-6.05, 5.78, 29.09], [-20.12, 2.33, 6.83], [-18.11, 1.17, 8.1], [-18.12, 1.16, 10.89], [0.0, 2.32, 12.16], [-18.12, 1.16, 15.29], [0.0, 2.32, 16.56], [0.0, 2.32, 19.35], [-18.12, 1.16, 20.62], [0.0, 2.32, 23.75], [-18.12, 1.15, 24.98], [-18.12, 1.1, 27.75], [-20.09, 2.3, 29.03], [-2.01, 5.82, 6.83], [-20.12, 4.66, 8.1], [0.0, 4.65, 10.89], [-2.01, 5.81, 12.16], [0.0, 4.65, 15.29], [-2.01, 5.81, 16.56], [-2.01, 5.81, 19.35], [0.0, 4.65, 20.62], [-2.01, 5.81, 23.75], [-20.13, 4.66, 25.03], [-20.12, 4.66, 27.83], [-2.02, 5.79, 29.12], [-5.53, 5.8, 48.87], [-3.01, 0.49, 49.17], [-3.01, 4.12, 49.17], [-3.02, 2.31, 46.79], [-5.54, 4.01, 46.64], [-5.53, 0.61, 46.64], [-5.53, 5.79, 44.26], [-3.02, 0.55, 44.26], [-3.01, 4.07, 44.26], [-3.01, 2.31, 41.83], [-5.53, 4.03, 41.83], [-5.53, 0.58, 41.83], [-5.53, 5.79, 39.4], [-3.02, 0.55, 39.4], [-3.01, 4.07, 39.4], [-3.01, 2.31, 36.97], [-5.53, 4.03, 36.97], [-5.53, 0.58, 36.97], [-5.53, 5.8, 34.46], [-3.02, 0.53, 34.58], [-3.02, 4.09, 34.59], [-3.05, 2.31, 32.3], [-5.54, 4.0, 32.12], [-5.55, 0.64, 32.11], [-10.56, 5.8, 48.87], [-8.05, 0.49, 49.17], [-8.05, 4.12, 49.17], [-8.05, 2.31, 46.79], [-10.57, 4.01, 46.64], [-10.57, 0.61, 46.64], [-10.56, 5.79, 44.26], [-8.05, 0.55, 44.26], [-8.05, 4.07, 44.26], [-8.05, 2.31, 41.83], [-10.56, 4.03, 41.83], [-10.56, 0.58, 41.83], [-10.56, 5.79, 39.4], [-8.05, 0.55, 39.4], [-8.05, 4.07, 39.4], [-8.05, 2.31, 36.97], [-10.56, 4.03, 36.97], [-10.56, 0.58, 36.97], [-10.57, 5.8, 34.46], [-8.05, 0.53, 34.6], [-8.05, 4.1, 34.61], [-8.06, 2.32, 32.34], [-10.56, 4.0, 32.11], [-10.55, 0.64, 32.11], [-15.6, 5.8, 48.87], [-13.08, 0.49, 49.17], [-13.08, 4.12, 49.17], [-13.08, 2.31, 46.79], [-15.6, 4.01, 46.64], [-15.6, 0.61, 46.64], [-15.59, 5.79, 44.26], [-13.08, 0.55, 44.26], [-13.08, 4.07, 44.26], [-13.08, 2.31, 41.83], [-15.6, 4.03, 41.83], [-15.6, 0.58, 41.83], [-15.59, 5.79, 39.4], [-13.08, 0.55, 39.4], [-13.08, 4.07, 39.4], [-13.08, 2.31, 36.97], [-15.6, 4.03, 36.97], [-15.6, 0.58, 36.97], [-15.6, 5.8, 34.45], [-13.08, 0.53, 34.58], [-13.08, 4.09, 34.59], [-13.06, 2.32, 32.3], [-15.59, 4.0, 32.1], [-15.58, 0.62, 32.11], [-0.5, 5.8, 48.87], [-18.11, 0.49, 49.17], [-18.11, 4.12, 49.17], [-18.11, 2.31, 46.79], [-0.5, 4.01, 46.64], [-0.5, 0.61, 46.64], [-0.5, 5.79, 44.26], [-18.11, 0.55, 44.26], [-18.11, 4.07, 44.26], [-18.11, 2.31, 41.83], [-0.5, 4.03, 41.83], [-0.5, 0.58, 41.83], [-0.5, 5.79, 39.4], [-18.11, 0.55, 39.4], [-18.11, 4.07, 39.4], [-18.11, 2.31, 36.97], [-0.5, 4.03, 36.97], [-0.5, 0.58, 36.97], [-0.5, 5.8, 34.45], [-18.11, 0.54, 34.56], [-18.11, 4.07, 34.56], [-18.12, 2.3, 32.25], [-0.51, 4.0, 32.09], [-0.52, 0.62, 32.11]], "relaxed_positions_A": [[-16.1, 2.33, 6.83], [-14.08, 1.17, 8.1], [-14.09, 1.16, 10.89], [-16.1, 2.32, 12.16], [-14.09, 1.16, 15.29], [-16.1, 2.32, 16.56], [-16.1, 2.32, 19.35], [-14.09, 1.16, 20.62], [-16.1, 2.32, 23.75], [-14.09, 1.16, 25.0], [-14.13, 1.11, 27.78], [-16.14, 2.31, 29.01], [-18.11, 5.82, 6.83], [-16.1, 4.66, 8.1], [-16.1, 4.65, 10.89], [-18.12, 5.81, 12.16], [-16.1, 4.65, 15.29], [-18.12, 5.81, 16.56], [-18.12, 5.81, 19.35], [-16.1, 4.65, 20.62], [-18.12, 5.81, 23.75], [-16.1, 4.66, 25.03], [-16.11, 4.66, 27.83], [-18.12, 5.82, 29.11], [-12.07, 2.33, 6.83], [-10.06, 1.17, 8.1], [-10.06, 1.16, 10.89], [-12.08, 2.32, 12.16], [-10.06, 1.16, 15.29], [-12.08, 2.32, 16.56], [-12.08, 2.32, 19.35], [-10.06, 1.16, 20.62], [-12.08, 2.32, 23.75], [-10.07, 1.17, 25.02], [-10.09, 1.11, 27.82], [-12.13, 2.32, 29.03], [-14.08, 5.82, 6.83], [-12.07, 4.66, 8.1], [-12.08, 4.65, 10.89], [-14.09, 5.81, 12.16], [-12.08, 4.65, 15.29], [-14.09, 5.81, 16.56], [-14.09, 5.81, 19.35], [-12.08, 4.65, 20.62], [-14.09, 5.81, 23.75], [-12.08, 4.65, 25.01], [-12.09, 4.68, 27.8], [-14.09, 5.8, 29.11], [-8.04, 2.33, 6.83], [-6.03, 1.17, 8.1], [-6.04, 1.16, 10.89], [-8.05, 2.32, 12.16], [-6.04, 1.16, 15.29], [-8.05, 2.32, 16.56], [-8.05, 2.32, 19.35], [-6.04, 1.16, 20.62], [-8.05, 2.32, 23.75], [-6.04, 1.17, 25.02], [-6.02, 1.11, 27.82], [-8.05, 2.32, 29.03], [-10.06, 5.82, 6.83], [-8.05, 4.66, 8.1], [-8.05, 4.65, 10.89], [-10.06, 5.81, 12.16], [-8.05, 4.65, 15.29], [-10.06, 5.81, 16.56], [-10.06, 5.81, 19.35], [-8.05, 4.65, 20.62], [-10.06, 5.81, 23.75], [-8.05, 4.65, 25.0], [-8.05, 4.68, 27.78], [-10.06, 5.78, 29.08], [-4.02, 2.33, 6.83], [-2.01, 1.17, 8.1], [-2.01, 1.16, 10.89], [-4.03, 2.32, 12.16], [-2.01, 1.16, 15.29], [-4.03, 2.32, 16.56], [-4.03, 2.32, 19.35], [-2.01, 1.16, 20.62], [-4.03, 2.32, 23.75], [-2.01, 1.16, 25.0], [-1.97, 1.11, 27.78], [-3.98, 2.32, 29.03], [-6.03, 5.82, 6.83], [-4.02, 4.66, 8.1], [-4.03, 4.65, 10.89], [-6.04, 5.81, 12.16], [-4.03, 4.65, 15.29], [-6.04, 5.81, 16.56], [-6.04, 5.81, 19.35], [-4.03, 4.65, 20.62], [-6.04, 5.81, 23.75], [-4.02, 4.65, 25.01], [-4.01, 4.67, 27.8], [-6.04, 5.78, 29.08], [-20.12, 2.33, 6.83], [-18.11, 1.17, 8.1], [-18.12, 1.16, 10.89], [0.0, 2.32, 12.16], [-18.12, 1.16, 15.29], [0.0, 2.32, 16.56], [0.0, 2.32, 19.35], [-18.12, 1.16, 20.62], [0.0, 2.32, 23.75], [-18.12, 1.15, 24.98], [-18.12, 1.11, 27.74], [-20.09, 2.31, 29.01], [-2.01, 5.82, 6.83], [-20.12, 4.66, 8.1], [0.0, 4.65, 10.89], [-2.01, 5.81, 12.16], [0.0, 4.65, 15.29], [-2.01, 5.81, 16.56], [-2.01, 5.81, 19.35], [0.0, 4.65, 20.62], [-2.01, 5.81, 23.75], [-20.13, 4.66, 25.03], [-20.12, 4.66, 27.83], [-2.02, 5.8, 29.11], [-5.54, 5.8, 48.86], [-3.02, 0.5, 49.16], [-3.02, 4.13, 49.17], [-3.02, 2.31, 46.79], [-5.54, 4.01, 46.64], [-5.54, 0.62, 46.64], [-5.53, 5.8, 44.25], [-3.02, 0.55, 44.25], [-3.02, 4.07, 44.25], [-3.02, 2.31, 41.83], [-5.53, 4.04, 41.83], [-5.53, 0.59, 41.83], [-5.53, 5.8, 39.4], [-3.02, 0.55, 39.4], [-3.02, 4.07, 39.4], [-3.02, 2.31, 36.97], [-5.53, 4.04, 36.97], [-5.53, 0.59, 36.97], [-5.53, 5.8, 34.48], [-3.02, 0.52, 34.58], [-3.02, 4.1, 34.58], [-3.04, 2.31, 32.33], [-5.54, 4.0, 32.09], [-5.55, 0.63, 32.09], [-10.57, 5.8, 48.86], [-8.05, 0.5, 49.16], [-8.05, 4.13, 49.17], [-8.05, 2.31, 46.79], [-10.57, 4.01, 46.64], [-10.57, 0.62, 46.64], [-10.57, 5.8, 44.25], [-8.05, 0.55, 44.25], [-8.05, 4.07, 44.25], [-8.05, 2.31, 41.83], [-10.57, 4.04, 41.83], [-10.57, 0.59, 41.83], [-10.57, 5.8, 39.4], [-8.05, 0.55, 39.4], [-8.05, 4.07, 39.4], [-8.05, 2.31, 36.97], [-10.57, 4.04, 36.97], [-10.57, 0.59, 36.97], [-10.57, 5.8, 34.48], [-8.05, 0.52, 34.6], [-8.05, 4.11, 34.6], [-8.05, 2.31, 32.36], [-10.56, 4.0, 32.09], [-10.55, 0.63, 32.09], [-15.6, 5.8, 48.86], [-13.08, 0.5, 49.16], [-13.08, 4.13, 49.17], [-13.08, 2.31, 46.79], [-15.6, 4.01, 46.64], [-15.6, 0.62, 46.64], [-15.6, 5.8, 44.25], [-13.08, 0.55, 44.25], [-13.08, 4.07, 44.25], [-13.08, 2.31, 41.83], [-15.6, 4.04, 41.83], [-15.6, 0.59, 41.83], [-15.6, 5.8, 39.4], [-13.08, 0.55, 39.4], [-13.08, 4.07, 39.4], [-13.08, 2.31, 36.97], [-15.6, 4.04, 36.97], [-15.6, 0.59, 36.97], [-15.6, 5.8, 34.47], [-13.08, 0.52, 34.58], [-13.08, 4.1, 34.58], [-13.06, 2.31, 32.33], [-15.59, 4.01, 32.08], [-15.58, 0.62, 32.08], [-0.5, 5.8, 48.86], [-18.11, 0.5, 49.16], [-18.11, 4.13, 49.17], [-18.12, 2.31, 46.79], [-0.51, 4.01, 46.64], [-0.51, 0.62, 46.64], [-0.5, 5.8, 44.25], [-18.11, 0.55, 44.25], [-18.11, 4.07, 44.25], [-18.11, 2.31, 41.83], [-0.5, 4.04, 41.83], [-0.5, 0.59, 41.83], [-0.5, 5.8, 39.4], [-18.11, 0.55, 39.4], [-18.11, 4.07, 39.4], [-18.11, 2.31, 36.97], [-0.5, 4.04, 36.97], [-0.5, 0.59, 36.97], [-0.5, 5.8, 34.47], [-18.11, 0.53, 34.56], [-18.11, 4.09, 34.56], [-18.11, 2.31, 32.3], [-0.51, 4.01, 32.08], [-0.52, 0.62, 32.08]], "largest_force_eV_per_A": 0.051}, "run_times": ["structure search with the learned potential PET-MAD and D3 (216 atoms): 408 s on 16 vCPUs (AMD EPYC).", "r²SCAN+rVV10 potentials and edges of a bulk crystal in our DFT code, 2 runs (3 to 8 atoms): 4 to 8 s each on 16 vCPUs (AMD EPYC, Intel Xeon).", "HSE06 band edges of a bulk crystal in our DFT code, 2 runs (3 to 8 atoms): 5 to 14 s each on 16 vCPUs (AMD EPYC, Intel Xeon).", "r²SCAN+rVV10 relaxation of a slab in our DFT code, 3 runs (96 to 216 atoms): 52 to 700 s each on 16 vCPUs (AMD EPYC).", "r²SCAN+rVV10 single point of a slab in our DFT code (216 atoms): 725 s on 60 vCPUs (Intel Xeon).", "r²SCAN+rVV10 single point of a slab in our DFT code, 2 runs (96 to 120 atoms): 94 to 316 s each on 16 vCPUs (AMD EPYC, Intel Xeon)."]}